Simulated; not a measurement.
{"series": "Adsorption of trimethylsilyl compounds, Me3SiX, on amorphous SiO₂ with 4.1 Si–CH₃ per nm²", "what_changes": "the group X", "about": "These values are gathered from the members' own records, and the series may have further members that aren't given here. A pair of members is compared in the methods that have both. The methods disagree on it if two put it in opposite orders, each by more than any stated margin, and it's otherwise too close to tell if one is within that margin. Signs are counted likewise. A percentage is null where the mean size is within the margin. Agreement between methods doesn't show that they're right.", "quantities": [{"quantity": "adsorption energy, in eV", "methods_and_checks": ["Plane-wave PAW DFT, with one adsorbate in a periodic slab's cell. A learned potential proposed the poses, r²SCAN+rVV10 relaxed the best, and the other functionals took its lowest structure, which they relaxed again on metals and left as it was elsewhere, so another form may be lower in them. Each value is for the lowest structure found in which the adsorbate stays whole, counted from the clean slab and the free adsorbate, and is negative for binding. A member that reacted in every start, or in effect in its lowest structure, is missing. Reactions weren't searched for and no barrier was calculated, so a member with no remark on a lower product may be only metastable too. Members can also differ in their cell, as each one's coverage shows, and unlike surfaces in their slab's thickness and in how fully they're ended."], "members": [{"member": "SiHMe3", "note": "0.7 per nm²; no bond to the surface, reaching below the outermost atoms; its class is unchecked against measurements", "r²SCAN+rVV10": -0.42, "rev-vdW-DF2": -0.41, "RPBE-D3": -0.46, "HSE06-D3": -0.58, "ωB97M-V": -0.52}, {"member": "SiMe4", "note": "0.7 per nm²; no bond to the surface, reaching below the outermost atoms; its class is unchecked against measurements", "r²SCAN+rVV10": -0.36, "rev-vdW-DF2": -0.35, "RPBE-D3": -0.44, "HSE06-D3": -0.48, "ωB97M-V": -0.42}, {"member": "SiMe3Cl", "note": "0.7 per nm²; no bond to the surface, reaching below the outermost atoms; its class is unchecked against measurements", "r²SCAN+rVV10": -0.44, "rev-vdW-DF2": -0.42, "RPBE-D3": -0.5, "HSE06-D3": -0.57, "ωB97M-V": -0.5}, {"member": "SiMe3(OMe)", "note": "0.7 per nm²; no bond to the surface, reaching below the outermost atoms; its class is unchecked against measurements", "r²SCAN+rVV10": -0.56, "rev-vdW-DF2": -0.51, "RPBE-D3": -0.55, "HSE06-D3": -0.68, "ωB97M-V": -0.68}, {"member": "SiMe3(OEt)", "note": "0.7 per nm²; no bond to the surface, reaching below the outermost atoms; its class is unchecked against measurements", "r²SCAN+rVV10": -0.58, "rev-vdW-DF2": -0.51, "RPBE-D3": -0.56, "HSE06-D3": -0.68, "ωB97M-V": -0.71}, {"member": "SiMe3(NMe2)", "note": "0.7 per nm²; no bond to the surface, reaching below the outermost atoms; its class is unchecked against measurements", "r²SCAN+rVV10": -0.61, "rev-vdW-DF2": -0.58, "RPBE-D3": -0.65, "HSE06-D3": -0.72, "ωB97M-V": -0.68}, {"member": "SiMe3(NEt2)", "note": "0.7 per nm²; no bond to the surface, reaching below the outermost atoms; its class is unchecked against measurements", "r²SCAN+rVV10": -0.61, "rev-vdW-DF2": -0.55, "RPBE-D3": -0.63, "HSE06-D3": -0.74, "ωB97M-V": -0.72}, {"member": "SiMe3(NC4H8)", "note": "0.7 per nm²; no bond to the surface, reaching below the outermost atoms; its class is unchecked against measurements", "r²SCAN+rVV10": -0.66, "rev-vdW-DF2": -0.61, "RPBE-D3": -0.71, "HSE06-D3": -0.78, "ωB97M-V": -0.76}, {"member": "SiMe3(NHSiMe3)", "note": "0.7 per nm²; no bond to the surface, reaching below the outermost atoms; its class is unchecked against measurements", "r²SCAN+rVV10": -0.62, "rev-vdW-DF2": -0.59, "RPBE-D3": -0.73, "HSE06-D3": -0.8, "ωB97M-V": -0.7}], "agreement": {"margin": 0.05, "all methods": {"on_each_member's_sign": {"agree": 9, "disagree": 0}, "on_each_pair's_order": {"agree": 19, "disagree": 0, "too_close_to_tell": 17}}, "rev-vdW-DF2 against r²SCAN+rVV10": {"on_each_member's_sign": {"agree": 9, "disagree": 0}, "on_each_pair's_order": {"agree": 23, "disagree": 0, "too_close_to_tell": 13}, "mean_difference": 0.0367, "mean_absolute_difference_as_percent_of_the_mean_size": 6.8, "mean_absolute_difference_in_changes_between_members_as_percent_of_their_mean_size": 21.5}, "RPBE-D3 against r²SCAN+rVV10": {"on_each_member's_sign": {"agree": 9, "disagree": 0}, "on_each_pair's_order": {"agree": 21, "disagree": 0, "too_close_to_tell": 15}, "mean_difference": -0.0411, "mean_absolute_difference_as_percent_of_the_mean_size": 8.8, "mean_absolute_difference_in_changes_between_members_as_percent_of_their_mean_size": 40.2}, "HSE06-D3 against r²SCAN+rVV10": {"on_each_member's_sign": {"agree": 9, "disagree": 0}, "on_each_pair's_order": {"agree": 23, "disagree": 0, "too_close_to_tell": 13}, "mean_difference": -0.13, "mean_absolute_difference_as_percent_of_the_mean_size": 24.1, "mean_absolute_difference_in_changes_between_members_as_percent_of_their_mean_size": 22.8}, "ωB97M-V against r²SCAN+rVV10": {"on_each_member's_sign": {"agree": 9, "disagree": 0}, "on_each_pair's_order": {"agree": 21, "disagree": 0, "too_close_to_tell": 15}, "mean_difference": -0.0922, "mean_absolute_difference_as_percent_of_the_mean_size": 17.1, "mean_absolute_difference_in_changes_between_members_as_percent_of_their_mean_size": 25.6}}}]}